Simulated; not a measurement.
{"formula": "SrLaPd2", "space_group": "P2_1/m", "property": "orbital make-up of the electronic states", "method": {"name": "r²SCAN, with Löwdin's projections of the states", "program": "our DFT code", "known_error": "In our tests on 61 crystals, our DFT code and VASP agreed within 0.05 eV on a centre and 1 point on a share nine times in ten, but another choice of orbitals often changes a share by 10 to 60% of itself, and typically moves a centre by 0.1 eV, or by 0.3 for an early metal's d and 0.7 for a metal's p."}, "notes": ["Our DFT code projects the states on free atoms' orbitals, made orthogonal by Löwdin's method, and our own script averages over energy, so counts and shares are approximate.", "A shell's centre is the mean energy of the middle 80% of its filled states, over all its element's atoms, and its marks are the means around their 10% and 90% points. Its count includes its share of the bonds, so a formally empty shell has one too.", "Energies are from the Fermi level, and states are counted down to −12 eV, or −17 for La 5d. A shell may have gaps between its marks, so its centre is a mean and needn't be a level. Weight in a distant band can pull a mark far out, and the centre too.", "Densities of states are of both spins, and are converged to about 5%, except beside narrow peaks and in dips. Those at the Fermi level are averaged over about 0.1 eV, so beside a steep edge they take in its tail.", "The rest of the states lies in shells that aren't named, such as most elements' outer s, or in no orbital, as between the atoms. Most metals' empty p shells aren't projected on, so their neighbours' counts and shares take in part of that weight.", "The empty d shell of Sr is projected on for the shares, and not for the counts.", "The d shells of Sr and La are wide enough to take in part of the neighbours' states, so their weight in the filled states and at the Fermi level can be too high.", "The f shell of La is empty in the free atom, so its count is mixed in from other states, and its weight in the filled states and at the Fermi level depends much on the projection."], "caution": "The crystal's structure or ground state is in some doubt; see the notes after the results.", "structure": {"cell": {"a": 6.048, "b": 4.542, "c": 8.225, "beta": 109.73}, "sites": [["Sr", "2e", 0.2314, 0.25, 0.4346], ["La", "2e", 0.2219, 0.25, 0.9295], ["Pd", "2e", 0.6499, 0.25, 0.2624], ["Pd", "2e", 0.673, 0.25, 0.816]], "relaxed_in": "r²SCAN", "starting_structure": "a guess, made by putting other elements into another crystal's structure, and relaxing or resizing it with learned potentials"}, "values": {"filled_shells": {"La 5d": {"electrons_per_atom": 2.1, "centre_eV": -2.37, "lower_mark_eV": -4.0, "upper_mark_eV": -0.3}, "La 4f": {"electrons_per_atom": 0.2, "centre_eV": -2.47, "lower_mark_eV": -3.8, "upper_mark_eV": -0.4}, "Pd 4d": {"electrons_per_atom": 9.4, "centre_eV": -3.13, "lower_mark_eV": -3.9, "upper_mark_eV": -2.3}}, "states_at_the_fermi_level_per_eV_per_atom": 0.61, "mean_states_per_eV_per_atom_in_ranges_from_the_fermi_level": {"−1.5 to 0 eV": 0.38, "−0.3 to 0 eV": 0.48, "0 to 0.3 eV": 0.62, "0 to 1.5 eV": 0.89}, "shares_at_the_fermi_level_percent": {"La 5d": 39, "Sr 4d": 21, "Pd 4d": 9, "La 4f": 3, "the rest": 28}, "states_at_the_fermi_level_per_eV_per_atom_of_its_element": {"Sr 4d": 0.52, "La 5d": 0.94, "La 4f": 0.074, "Pd 4d": 0.11}}, "ground_state": {"method": "r²SCAN", "program": "our DFT code", "energy_above_hull_meV_per_atom": 0, "magnetic_order": "none"}, "notes_on_the_results": {"notes": ["Within 1.5 eV of the Fermi level the density of states, per eV and atom and averaged over about 0.1 eV, is highest (1.53) at the upper end of that range. Within 1.5 eV of the Fermi level it is lowest (0.088) at −0.75 eV.", "The remaining notes are on the crystal's structure and ground state.", "Learned potentials relaxed some other structures of this formula and put them higher, and DFT didn't calculate them, so one may still be lower."]}, "run_times": {"this_property": ["Our DFT code, r²SCAN single point with density of states, 2 runs (8 atoms, 240 k-points, 1,620-point k-mesh for the density of states): 42 s each on 16 vCPUs (AMD EPYC).", "Of these, the runs added for the analysis of the shells (methods run: r²SCAN) used 11 vCPU-minutes.", "Of these, the runs added for the analysis of the Fermi level (methods run: r²SCAN) used 11 vCPU-minutes.", "A calculation may also rest on runs that weren't added for it."]}}